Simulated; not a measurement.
{"series": "Adsorption of NF3 on hydroxylated HfO₂", "what_changes": "its form and face", "about": "These values are gathered from the members' own records, and the series may have further members that aren't given here. A pair of members is compared in the methods that have both. The methods disagree on it if two put it in opposite orders, each by more than any stated margin, and it's otherwise too close to tell if one is within that margin. Signs are counted likewise. A percentage is null where the mean size is within the margin. Agreement between methods doesn't show that they're right.", "quantities": [{"quantity": "adsorption energy, in eV", "methods_and_checks": ["Plane-wave PAW DFT, with one adsorbate in a periodic slab's cell. A learned potential proposed the poses, r²SCAN+rVV10 relaxed the best, and the other functionals took its lowest structure, which they relaxed again on metals and left as it was elsewhere, so another form may be lower in them. Each value is for the lowest structure found in which the adsorbate stays whole, counted from the clean slab and the free adsorbate, and is negative for binding. A member that reacted in every start, or in effect in its lowest structure, is missing. Reactions weren't searched for and no barrier was calculated, so a member with no remark on a lower product may be only metastable too. Members can also differ in their cell, as each one's coverage shows, and unlike surfaces in their slab's thickness and in how fully they're ended."], "members": [{"member": "hydroxylated monoclinic HfO₂(-111), with 2.3 terminal OH and 2.3 bridging OH per nm²", "note": "0.8 per nm²; N bonded to the surface's Hf at 2.71 Å, hydrogen-bonded; the search also met a lower product of a reaction, at -4.36 eV in r²SCAN+rVV10; its class is unchecked against measurements", "r²SCAN+rVV10": -0.5, "rev-vdW-DF2": -0.32, "RPBE-D3": -0.17, "HSE06-D3": -0.37, "ωB97M-V": -0.49}, {"member": "hydroxylated monoclinic HfO₂(001), with 7.6 bridging OH per nm²", "note": "0.9 per nm²; N bonded to the surface's Hf at 2.81 Å, hydrogen-bonded; the search also met a lower product of a reaction, at -5.73 eV in r²SCAN+rVV10; its class is unchecked against measurements", "r²SCAN+rVV10": -0.41, "rev-vdW-DF2": -0.23, "RPBE-D3": -0.1, "HSE06-D3": -0.25, "ωB97M-V": -0.38}, {"member": "amorphous HfO₂ with 6.7 OH per nm²", "note": "0.8 per nm²; N bonded to the surface's Hf at 2.74 Å, reaching below the outermost atoms; its class is unchecked against measurements", "r²SCAN+rVV10": -0.5, "rev-vdW-DF2": -0.32, "RPBE-D3": -0.2, "HSE06-D3": -0.35, "ωB97M-V": -0.49}], "agreement": {"margin": 0.05, "all methods": {"on_each_member's_sign": {"agree": 3, "disagree": 0}, "on_each_pair's_order": {"agree": 2, "disagree": 0, "too_close_to_tell": 1}}, "rev-vdW-DF2 against r²SCAN+rVV10": {"on_each_member's_sign": {"agree": 3, "disagree": 0}, "on_each_pair's_order": {"agree": 2, "disagree": 0, "too_close_to_tell": 1}, "mean_difference": 0.18, "mean_absolute_difference_as_percent_of_the_mean_size": 38.3, "mean_absolute_difference_in_changes_between_members_as_percent_of_their_mean_size": 0.0}, "RPBE-D3 against r²SCAN+rVV10": {"on_each_member's_sign": {"agree": 3, "disagree": 0}, "on_each_pair's_order": {"agree": 2, "disagree": 0, "too_close_to_tell": 1}, "mean_difference": 0.313, "mean_absolute_difference_as_percent_of_the_mean_size": 66.7, "mean_absolute_difference_in_changes_between_members_as_percent_of_their_mean_size": 33.3}, "HSE06-D3 against r²SCAN+rVV10": {"on_each_member's_sign": {"agree": 3, "disagree": 0}, "on_each_pair's_order": {"agree": 2, "disagree": 0, "too_close_to_tell": 1}, "mean_difference": 0.147, "mean_absolute_difference_as_percent_of_the_mean_size": 31.2, "mean_absolute_difference_in_changes_between_members_as_percent_of_their_mean_size": 33.3}, "ωB97M-V against r²SCAN+rVV10": {"on_each_member's_sign": {"agree": 3, "disagree": 0}, "on_each_pair's_order": {"agree": 2, "disagree": 0, "too_close_to_tell": 1}, "mean_difference": 0.0167, "mean_absolute_difference_as_percent_of_the_mean_size": 3.5, "mean_absolute_difference_in_changes_between_members_as_percent_of_their_mean_size": 22.2}}}]}